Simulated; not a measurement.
{"step": "CH3C(O)2CHC(CH3)O* → CH3C(CH)O* + CH3C(O)O*", "face": "Ru(0001)", "method": "r²SCAN+rVV10 single points in two plane-wave PAW programs, our DFT code and VASP 6.6.1 (at 600 eV, mostly on its GW or hard potentials, with real-space projectors and from a rough start in RPBE), on a saddle and the minima on its two sides, as rev-vdW-DF2 made them from a learned potential's path. They share the slab of 64 atoms, the k-mesh and the smearing. Both values are without spin, so that they can be compared. rev-vdW-DF2 found no moment at the saddle, though r²SCAN may have a lower, magnetic state. The minima needn't be the lowest states of the reactants and products, and a star marks what is adsorbed. This tests the programs, and says nothing of the functional's own error.", "bonded": {"before": "O to 1 Ru (×3); C to 1 Ru", "top": "O to 1 Ru (×3); C to 1 Ru", "after": "O to 1 Ru (×3); C to 2 Ru"}, "top_above_the_minimum_before_it_eV": {"our DFT code": 0.205, "VASP": 0.21, "difference": "0.005 eV, 2.4% of their mean size"}, "top_above_the_minimum_after_it_eV": {"our DFT code": 1.584, "VASP": 1.578, "difference": "0.006 eV, 0.4% of their mean size"}, "run_times": ["r²SCAN+rVV10 single point on a slab in our DFT code, with a search for lower electronic states, 3 runs (79 atoms): 149 to 187 s each on 16 vCPUs (AMD EPYC)."]}